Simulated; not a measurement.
{"formula": "Fr3Ru2O8", "space_group": "R-3m", "property": "a calculation that gave no result", "of": {"calculation": "magnetocrystalline anisotropy", "settings": {"functional": "r2SCAN", "self-consistent": false}}, "method": {"name": "magnetocrystalline anisotropy, for the crystal as relaxed in r²SCAN", "program": "dft"}, "notes": ["The remaining notes are on the crystal's structure and ground state.", "Nearly all the compounds of Fr from which the hull is built are copies of like elements' compounds, so a missing competing phase is likelier than usual.", "Without a U, r²SCAN can turn an insulating oxide or halide with moments into a metal.", "The magnetic orders were compared without spin–orbit coupling, which is strong on Ru, and can change which is lowest.", "r²SCAN can give a metal moments that are too large, or that the real one lacks, and can choose the wrong order."], "caution": "The crystal's structure or ground state is in some doubt; see the notes after the results.", "structure": {"cell": {"a": 6.49, "c": 23.836}, "sites": [["Fr", "3a", 0, 0, 0], ["Fr", "6c", 0, 0, 0.2038], ["Ru", "6c", 0, 0, 0.408], ["O", "6c", 0, 0, 0.335], ["O", "18h", 0.1465, 0.8535, 0.567]], "relaxed_in": "r²SCAN", "starting_structure": "a guess, made by putting other elements into another crystal's structure, with its cell estimated from like compounds, by learned potentials and a fit to DFT's volumes"}, "ground_state": {"method": "r²SCAN", "program": "dft", "energy_above_hull_meV_per_atom": 0, "magnetic_order": "ferromagnetic", "kind_of_order_is_decided_in_this_method": false}, "notes_on_the_results": {"notes": ["The anisotropy is not settled, since the spins' response to spin–orbit coupling could not be solved.", "The remaining notes are on the crystal's structure and ground state.", "The magnetic order is undecided, since the lowest states are too close to rank with confidence.", "A distortion to a lower symmetry strains the crystal by up to 0.3% and shifts atoms by up to 0.06 Å, which is averaged out in the structure that is given."]}, "run_times": {"this_calculation": ["r²SCAN single point with force-theorem magnetic anisotropy, stopped by an error (13 atoms, 144 k-points, spin-polarised): 80 s on 16 vCPUs (Intel Xeon)."]}}